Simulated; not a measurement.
{"property": "how strain changes a point defect's energies", "host": "zinc-blende BAs", "formula": "BAs", "defect": "Fe on a site of B", "symbol": "Fe_B", "method": "Plane-wave PAW DFT, in a supercell of 256 sites with one k-point away from Γ, Gaussian smearing of 0.01 eV and no symmetry, at 0 K and without vibrations, dispersion or spin–orbit coupling. Each charge starts from its own lowest site, structure and spin, which a search of many sites, rebonded shapes and random moves had found in r²SCAN and HSE06, without strain. Other low shapes or spins were tried again here, and any that came lower was taken. HSE06 relaxed the atoms to 0.005 eV/Å without strain, and to 0.01 at each strain of the series. DD-r²SCAN and r²SCAN each moved the atoms again, without strain. Each method has its own lattice and elastic constants, and its cutoff's middle is 390 eV in HSE06, 570 eV in DD-r²SCAN and 570 eV in r²SCAN. DD-r²SCAN is a dielectric-dependent global hybrid on r²SCAN, whose 10.7% of exact exchange is the inverse of r²SCAN's optical permittivity. G₀W₀ gives only the slope of the host's gap, on r²SCAN's orbitals and lattice and among 6×6×6 k-points. Each relaxed cell was searched for lower electronic states, with an open shell's net spin held. A strained one starts from the unstrained structure and magnetic order, so another form may come lower under strain. Dipoles come from the stress less the perfect supercell's, averaged over the defect's own symmetry. Charged formation energies have Kumagai and Oba's correction, with r²SCAN's static permittivity and its slope in the strain. Their dipoles take the band edge's own slope, in place of the program's estimated offset.", "known_error": "Against measurements, and as a share of their mean size, HSE06 missed the volumes of 12 dopants in Si, Ge, GaAs and diamond by 20% on average, the pressure shifts of 16 levels in Si, Ge, GaAs and InP by 19%, and the traceless dipoles of 6 defects in Si and diamond by 26%, with every clear sign right. Most of those levels' shifts are largely the band's own. No other host was checked, and so no oxide or nitride.", "definitions": "Strain and stress are positive in tension. The conventional cell's a lies along x and its b in the plane of x and y, and tensors are listed as xx, yy, zz, yz, xz and xy. The elastic dipole is minus the formation energy's slope in the strain, with the atoms' chemical potentials fixed. The relaxation volume is that energy's slope in the pressure, where 1 Å³ is 6.24 meV/GPa. It's the crystal's change of volume at a fixed number of sites. An atom's listed neighbours are only its nearest, and may leave out bonds that are over about a tenth longer. A charged defect's values depend on where its electrons go, and have the Fermi level tied to the valence band's top unless they name the conduction band. Where a strain splits either edge, dipoles and slopes take its mean, while the series takes the highest valence state and the lowest conduction one. Under biaxial strain the crystal is a film on the named plane with a free face, and under uniaxial stress a bar along the named direction with free sides, both by linear elasticity. Slopes are for the printed orientation under each equivalent plane or direction. The series takes at each sign the one that lowers the energy most, as if the defect could turn. Each charge is oriented and turned by itself, so the difference of two charges' printed slopes needn't be a level's.", "notes": ["At the charge 0: Another spin lay close in the search, so the spin is uncertain."], "host_crystal": {"space_group": "F-43m", "a_b_c_Å": {"HSE06": [4.771, 4.771, 4.771], "DD-r²SCAN": [4.773, 4.773, 4.773], "r²SCAN": [4.784, 4.784, 4.784]}, "volume_per_atom_Å3": {"HSE06": 13.58, "DD-r²SCAN": 13.59, "r²SCAN": 13.69}, "bulk_modulus_GPa": {"HSE06": 146, "DD-r²SCAN": 145, "r²SCAN": 141}, "elastic_constants_in_HSE06_GPa": {"C11": 296, "C12": 71, "C44": 160}, "band_gap_eV": {"HSE06": 1.82, "DD-r²SCAN": 1.87, "r²SCAN": 1.38}, "gap_under_pressure_meV_per_GPa": {"HSE06": -6.7, "DD-r²SCAN": -6.5, "r²SCAN": -7.1, "G₀W₀": -5.5}, "dipole_to_add_per_unit_charge_for_the_conduction_band_in_HSE06_eV": [-1.0, -1.0, -1.0, 0.0, 0.0, 0.0]}, "states": [{"charge": 0, "net_spin_μB": 5, "structure_in_HSE06": {"point_group_within_0.04_Å": "-43m", "in_words": "One Fe has 4 As at 2.30 Å, and lies on a site of B, which in the perfect crystal has 4 neighbours at a mean 2.07 Å. The largest moments, in μB, are 3.64 on Fe, 0.16 on As, 0.16 on As and 0.16 on As.", "nearest_atoms_Å": ["Fe 0.00 0.00 0.00", "As 1.33 1.33 1.33", "As 1.33 -1.33 -1.33", "As -1.33 1.33 -1.33", "As -1.33 -1.33 1.33"]}, "Bader_charges_and_volumes_in_HSE06": "Fe +0.71 e and 12.8 Å³; the perfect host's As -0.20 e and 18.5 Å³; the perfect host's B +0.20 e and 8.7 Å³", "elastic_dipole_eV": {"HSE06": [14.3, 14.3, 14.3, 0.0, 0.0, 0.0], "DD-r²SCAN": [14.1, 14.1, 14.1, 0.0, 0.0, 0.0], "r²SCAN": [13.4, 13.4, 13.4, 0.0, 0.0, 0.0]}, "relaxation_volume_Å3": {"HSE06": 15.7, "DD-r²SCAN": 15.5, "r²SCAN": 15.2}, "slopes_of_the_formation_energy": {"meV_per_%_of_biaxial_strain": {"(0 0 1), (0 1 0), (1 0 0)": {"HSE06": -217, "DD-r²SCAN": -216, "r²SCAN": -206}}, "meV_per_%_of_strain_under_uniaxial_stress": {"[1 1 0], [1 -1 0], [1 0 -1], [0 1 1], [0 1 -1], [1 0 1]": {"HSE06": -107, "DD-r²SCAN": -106, "r²SCAN": -101}}}}, {"charge": -1, "net_spin_μB": 4, "structure_in_HSE06": {"point_group_within_0.04_Å": "-42m", "in_words": "One Fe has 4 As at 2.28 Å, and lies on a site of B, which in the perfect crystal has 4 neighbours at a mean 2.07 Å. The largest moments, in μB, are 3.27 on Fe.", "nearest_atoms_Å": ["Fe 0.00 0.00 0.00", "As 1.32 1.31 1.31", "As 1.32 -1.31 -1.31", "As -1.32 1.31 -1.31", "As -1.32 -1.31 1.31"]}, "Bader_charges_and_volumes_in_HSE06": "Fe +0.62 e and 12.9 Å³", "elastic_dipole_eV": {"HSE06": [15.2, 13.3, 13.3, 0.0, 0.0, 0.0], "DD-r²SCAN": [15.1, 12.6, 12.6, 0.0, 0.0, 0.0], "r²SCAN": [14.2, 11.5, 11.5, 0.0, 0.0, 0.0]}, "relaxation_volume_Å3": {"HSE06": 15.3, "DD-r²SCAN": 14.9, "r²SCAN": 14.2}, "relaxation_volume_with_the_Fermi_level_at_the_conduction_band_Å3": {"HSE06": 16.4, "DD-r²SCAN": 15.9, "r²SCAN": 15.3}, "slopes_of_the_formation_energy": {"meV_per_%_of_biaxial_strain": {"(0 0 1), (0 1 0)": {"HSE06": -222, "DD-r²SCAN": -219, "r²SCAN": -204}, "(1 0 0)": {"HSE06": -193, "DD-r²SCAN": -183, "r²SCAN": -166}}, "meV_per_%_of_strain_under_uniaxial_stress": {"[1 1 0], [1 -1 0], [1 0 -1], [1 0 1]": {"HSE06": -109, "DD-r²SCAN": -108, "r²SCAN": -100}, "[0 1 1], [0 1 -1]": {"HSE06": -95, "DD-r²SCAN": -90, "r²SCAN": -81}}}}], "levels": [{"transition": "(0/-1)", "above_the_valence_band_eV": {"HSE06": 0.54, "DD-r²SCAN": 0.66, "r²SCAN": 0.45}, "growth_of_its_distance_from_the_valence_band_meV_per_GPa": {"HSE06": -2, "DD-r²SCAN": -4, "r²SCAN": -7}, "growth_of_its_distance_from_the_conduction_band_meV_per_GPa": {"HSE06": -4, "DD-r²SCAN": -2, "r²SCAN": 0}}], "agreement_of_the_methods": "Each of the defect's volumes and slopes has 3 methods. Of the 11 that aren't close to zero, they agree on every sign, and their range is a median 8% of the largest size. They agree on the order of the charges' volumes.", "series_in_HSE06": {"hydrostatic_pressure": {"volume_change_%": [-1.5, 0.0, 1.5], "pressure_GPa": [2.26, 0.0, -2.11], "band_gap_eV": [1.804, 1.819, 1.834], "charge_0": {"change_in_formation_energy_meV": [216, 0, -211], "mean_distance_from_Fe_to_its_4_nearest_As_Å": [2.29, 2.3, 2.309]}, "charge_-1": {"change_in_formation_energy_meV": [211, 0, -207], "mean_distance_from_Fe_to_its_4_nearest_As_Å": [2.273, 2.283, 2.293]}, "(0/-1)_above_the_valence_band_eV": [0.537, 0.542, 0.546]}, "biaxial_strain_on_(0 0 1)_unless_another_is_named": {"strain_%": [-2.0, -1.0, 0.0, 1.0, 2.0], "stress_GPa": [-7.17, -3.45, 0.0, 3.2, 6.18], "volume_change_per_unit_strain": 1.52, "band_gap_eV": [1.547, 1.685, 1.819, 1.603, 1.396], "rise_of_the_valence_top_beyond_its_mean_slope_meV": [111, 53, 0, 99, 195], "what_spin–orbit_coupling_would_add_to_that_rise_meV": [-2, -1, 0, -33, -47], "charge_0": {"change_in_formation_energy_meV": [419, 214, 0, -220, -443], "mean_distance_from_Fe_to_its_4_nearest_As_Å": [2.279, 2.289, 2.3, 2.311, 2.322]}, "charge_-1": {"plane": ["(1 0 0)", "(1 0 0)", null, "(0 0 1)", "(0 0 1)"], "change_in_formation_energy_meV": [259, 136, 0, -326, -656], "mean_distance_from_Fe_to_its_4_nearest_As_Å": [2.262, 2.272, 2.283, 2.294, 2.305]}, "(0/-1)_above_the_valence_band_eV": [0.382, 0.465, 0.542, 0.436, 0.33]}, "uniaxial_stress_along_[1 1 0]_unless_another_is_named": {"strain_%": [-1.0, 0.0, 1.0], "stress_GPa": [-3.36, 0.0, 3.17], "volume_change_per_unit_strain": 0.75, "band_gap_eV": [1.709, 1.819, 1.705], "rise_of_the_valence_top_beyond_its_mean_slope_meV": [70, 0, 48], "what_spin–orbit_coupling_would_add_to_that_rise_meV": [-26, 0, -14], "charge_0": {"change_in_formation_energy_meV": [103, 0, -110], "mean_distance_from_Fe_to_its_4_nearest_As_Å": [2.295, 2.3, 2.305]}, "charge_-1": {"direction": ["[0 1 1]", null, "[1 1 0]"], "change_in_formation_energy_meV": [20, 0, -160], "mean_distance_from_Fe_to_its_4_nearest_As_Å": [2.277, 2.283, 2.288]}, "(0/-1)_above_the_valence_band_eV": [0.46, 0.542, 0.492]}}, "run_times": ["r²SCAN relaxation and search for lower states of the perfect supercell, in the DFT code (256 atoms): 246 s on 32 vCPUs (AMD EPYC).", "r²SCAN relaxation, in the DFT code, 2 runs (256 atoms): 332 to 861 s each on 16 vCPUs (AMD EPYC 9755, Intel Xeon 6975P-C).", "HSE06 relaxation and search for lower states of the perfect supercell, in the DFT code (256 atoms): 41 s on one H200.", "HSE06 relaxation, in the DFT code, 2 runs (256 atoms): 26 to 46 s each on one H100.", "HSE06 relaxation and search for lower states, in the DFT code, 2 runs (256 atoms): 54 to 124 s each on one H100.", "HSE06 relaxations and searches for lower states under strain of the perfect supercell, in the DFT code, 3 runs (256 atoms): 79 to 138 s each on one H200.", "HSE06 relaxations and searches for lower states under strain, in the DFT code, 2 runs (256 atoms): 394 to 724 s each on one H100.", "HSE06 relaxations and searches for lower states under strain of the perfect supercell, in the DFT code, 2 runs (256 atoms): 83 to 147 s each on one H100.", "DD-r²SCAN relaxation and search for lower states of the perfect supercell, in the DFT code (256 atoms): 87 s on one H200.", "DD-r²SCAN relaxation and search for lower states, in the DFT code, 2 runs (256 atoms): 85 to 192 s each on one H100.", "r²SCAN relaxation and search for lower states, in the DFT code, 2 runs (256 atoms): 452 to 862 s each on 32 vCPUs (AMD EPYC 9755)."]}